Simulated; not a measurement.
{"material": "P4mm PbTiO₃(100) on R-3m Bi₂GeTe₄(0001)", "family": "junctions of semiconductors and insulators", "design": {"substrate": "Bi2GeTe4", "film": "PbTiO3", "fit": 1}, "method": "One abrupt interface between two stoichiometric slabs in vacuum, at 0 K, with the film strained to the substrate. Indices are on the axes of each space group's standard setting. Each crystal was relaxed beforehand in r²SCAN+rVV10 in VASP. The learned potential PET-MAD ranked its faces and endings, and with D3 chose the arrangement, and but for magnetic metals and some other magnets set the film's thinning and inner displacements and each slab's far face, which DFT holds as they are. r²SCAN+rVV10 in our DFT code (PAW, 480 eV, dipole correction) relaxed up to 6 Å on each side of the interface, and the same atoms of each slab alone, for up to three pairs of endings. The values are those of the pair with the highest work of separation less the cost of its two cuts, which is the potential's less what the bare slabs gain in DFT. Band edges are those of the unstrained bulk crystals in HSE06, plus any spin–orbit shift, lined up by the atoms' potentials in each slab's middle, and followed to the interface along any field there. The spin–orbit shifts of Bi₂GeTe₄ and PbTiO₃ are HSE06's own, on that build. They're how far the whole zone's edges move, against the mean potential, when the coupling is turned on.", "check_against_measurements": {"summary": "The valence offsets were compared with published measurements on 103 pairs, whatever face was measured, and the conduction offsets on 40, many of them derived from measured gaps. They were 0.91 and 0.93 eV off (root mean square). Half of the valence offsets were within 0.38 eV, but 19 missed by over 1 eV, and the worst by 3.9 eV. Sorted afterwards, those with a face that is said to be made neutral by a partly filled plane, or with a warning of a field, did no better than predicting no change, and those with a gap of over 6 eV were about 1.2 eV off. The work and the dipole are unchecked. About a fifth of the library was added after this comparison: most of its magnets, ordered alloys and semimetals, every crystal of over 24 atoms, and those with Pr, Nd or a noble gas.", "properties": {"valence offset": {"bar": "missed, with a mean error in a change of 0.92 eV, against a bar of 0.35 and 1.76 for predicting no change", "least_change_taken_as_resolved": "0.95 eV"}, "conduction offset": {"bar": "missed, with a mean error in a change of 0.70 eV, against a bar of 0.35 and 1.42 for predicting no change", "least_change_taken_as_resolved": "0.95 eV"}}}, "known_limit": "Our DFT code often warns that a k-mesh, which is shifted off Γ, lacks the crystal's symmetry. For 107 bulk crystals with that warning, the HSE06 gaps were within 0.1 eV of VASP's. Its effect on the slabs is untested.", "warnings": ["Nothing tests how far the two crystals would react in time, or whether this interface could be grown. Other faces, endings or oxygen contents can give very different values."], "caution": "Some of these results are doubtful; see the notes after them.", "substrate": {"formula": "Bi2GeTe4", "space_group": "R-3m", "lattice_lengths_A": [4.333, 4.333, 42.277], "face": "(0001)", "cells_in_the_ending": 1, "outer_planes_before_relaxing": "Te, Bi at 1.7 Å", "on_the_relaxed_bare_face": "each element's outermost atom lies at a depth of 0.0 Å for Te, 1.7 Å for Bi and 5.5 Å for Ge", "hse06_gap_eV": 0.11, "r2scan_rvv10_gap_without_spin_orbit_coupling_eV": 0.88, "spin_orbit_coupling_included": true, "bare_ionisation_energy_eV": 5.15, "bare_electron_affinity_eV": 5.04}, "film": {"formula": "PbTiO3", "space_group": "P4mm", "lattice_lengths_A": [3.895, 3.895, 4.133], "face": "(100)", "cells_in_the_ending": 1, "outer_planes_before_relaxing": "TiO₂, PbO at 1.9 Å", "on_the_relaxed_bare_face": "each element's outermost atom lies at a depth of 0.0 Å for O, 0.3 Å for Ti and 2.0 Å for Pb", "note": "The lattice lengths are the unstrained crystal's, and the bare levels the strained film's.", "hse06_gap_eV": 2.84, "r2scan_rvv10_gap_without_spin_orbit_coupling_eV": 2.0, "spin_orbit_coupling_included": true, "bare_ionisation_energy_eV": 6.22, "bare_electron_affinity_eV": 3.38}, "fit": "2 cells of PbTiO₃(100) on 2 of Bi₂GeTe₄(0001), with [001] along [1-210], in 32.5 Å² and 78 atoms; the film is strained by +4.8% and −3.7% in the plane and +0.6% along its normal", "values": {"valence_offset_eV": -0.77, "conduction_offset_eV": 1.97, "work_of_separation_J_per_m2": 0.38, "shortest_distance_across_A": 3.24, "interface_dipole_eV": 0.3, "alignment": "straddling (type I), with the lower conduction edge in Bi₂GeTe₄ and the higher valence edge in Bi₂GeTe₄"}, "standard_errors": {}, "definitions": {"valence_offset_eV": "The film's valence edge less the substrate's.", "conduction_offset_eV": "The film's conduction edge less the substrate's.", "work_of_separation_J_per_m2": "The energy to part the interface into two relaxed slabs, with the film still strained.", "shortest_distance_across_A": "The shortest distance between an atom of the substrate and one of the film.", "interface_dipole_eV": "How far joining raises the film's levels against the substrate's, from where a common vacuum level puts them."}, "search": ["the learned potential PET-MAD, with D3's dispersion, relaxed 32 placings of 2 pairs of endings, and has a work of separation of 0.41 J/m² for this one", "Bi₂GeTe₄ ends, before relaxing and in one cell of its face, in Te, Bi at 1.7 Å", "PbTiO₃ ends, before relaxing and in one cell of its face, in TiO₂, PbO at 1.9 Å"], "other_endings": ["in the same DFT with PbTiO₃ ending in PbO, TiO₂ at 1.9 Å, which ranks 0.08 J/m² behind: valence offset −0.24 eV, conduction offset +2.49 eV, dipole −0.25 eV and work of separation 0.31 J/m², with a bare ionisation energy of 5.14 eV for PbTiO₃ and O–Te nearest across (its joined cell's furthest atom, of Pb, moved 0.18 Å)"], "bonding": "shortest distance across 3.24 Å (Ti–Te, the film's atom first); contacts within 1.17 times their covalent radii and 0.7 Å of both atoms' shortest: Ti–Te 6.2 per nm² at 3.24–3.28 Å", "structure": {"cell_A": [[4.333, 0.0, 0.0], [0.0, 7.504, 0.0], [0.0, 0.0, 60.48]], "symbols": "Te Bi Te Ge Te Bi Te Te Bi Te Ge Te Bi Te Te Bi Te Ge Te Bi Te Te Bi Te Ge Te Bi Te Pb O Ti O O Pb O Ti O O Pb O Ti O O Pb O Ti O O Pb O Ti O O Pb O Ti O O Pb O Ti O O Pb O Ti O O Pb O Ti O O Pb O Ti O O", "substrate_atoms": 28, "positions_from_the_learned_potential_A": [[2.17, 1.25, 7.47], [2.17, 3.75, 9.21], [0.0, 2.5, 11.32], [2.17, 1.25, 12.96], [2.17, 3.75, 14.61], [0.0, 2.5, 16.7], [2.17, 1.25, 18.44], [2.17, 3.75, 21.57], [-0.0, 2.5, 23.31], [2.17, 1.25, 25.4], [0.0, 0.0, 27.05], [0.03, 2.5, 28.71], [2.13, 1.28, 30.79], [0.05, 0.0, 32.51], [0.0, 5.0, 7.47], [0.01, 0.0, 9.21], [2.17, 6.26, 11.32], [-0.0, 5.0, 12.96], [-0.0, 7.5, 14.61], [2.17, 6.25, 16.7], [0.0, 5.0, 18.44], [4.33, 7.5, 21.57], [2.17, 6.25, 23.31], [-0.0, 5.0, 25.4], [2.17, 3.75, 27.05], [2.13, 6.24, 28.71], [0.03, 5.02, 30.79], [2.11, 3.75, 32.54], [2.89, 5.56, 53.01], [1.47, 7.44, 53.0], [1.04, 7.44, 51.15], [3.61, 7.43, 51.18], [1.53, 5.56, 51.1], [3.04, 5.58, 49.13], [1.45, 7.43, 49.15], [1.05, 7.46, 47.2], [3.63, 7.4, 47.21], [1.5, 5.56, 47.2], [3.06, 5.6, 45.24], [1.44, 7.43, 45.25], [1.05, 7.46, 43.29], [3.63, 7.4, 43.29], [1.5, 5.56, 43.28], [3.06, 5.6, 41.33], [1.44, 7.43, 41.33], [1.05, 7.45, 39.39], [3.64, 7.43, 39.38], [1.5, 5.56, 39.39], [3.1, 5.57, 37.3], [1.41, 7.44, 37.44], [1.01, 7.44, 35.6], [3.6, 7.44, 35.68], [1.42, 5.58, 35.36], [2.89, 1.81, 53.01], [1.47, 3.68, 53.0], [1.04, 3.69, 51.15], [3.61, 3.68, 51.18], [1.53, 1.81, 51.1], [3.04, 1.82, 49.13], [1.45, 3.68, 49.15], [1.05, 3.71, 47.2], [3.63, 3.64, 47.21], [1.5, 1.81, 47.2], [3.06, 1.85, 45.24], [1.44, 3.67, 45.25], [1.05, 3.71, 43.29], [3.63, 3.64, 43.29], [1.5, 1.81, 43.28], [3.06, 1.85, 41.33], [1.44, 3.67, 41.33], [1.05, 3.69, 39.39], [3.64, 3.69, 39.4], [1.49, 1.81, 39.38], [3.1, 1.82, 37.29], [1.4, 3.69, 37.41], [1.05, 3.69, 35.56], [3.64, 3.69, 35.55], [1.42, 1.8, 35.37]], "relaxed_positions_A": [[2.17, 1.25, 7.47], [2.17, 3.75, 9.21], [0.0, 2.5, 11.32], [2.17, 1.25, 12.96], [2.17, 3.75, 14.61], [0.0, 2.5, 16.7], [2.17, 1.25, 18.44], [2.17, 3.75, 21.57], [0.0, 2.5, 23.31], [2.17, 1.25, 25.4], [0.0, 0.0, 27.05], [0.02, 2.5, 28.7], [2.13, 1.29, 30.79], [0.02, 0.02, 32.52], [0.0, 5.0, 7.47], [0.01, 0.0, 9.21], [2.17, 6.26, 11.32], [0.0, 5.0, 12.96], [0.0, 7.5, 14.61], [2.17, 6.25, 16.7], [0.0, 5.0, 18.44], [4.33, 7.5, 21.57], [2.17, 6.25, 23.31], [0.0, 5.0, 25.4], [2.17, 3.75, 27.05], [2.15, 6.25, 28.71], [0.05, 5.04, 30.8], [2.16, 3.76, 32.54], [2.88, 5.57, 53.02], [1.46, 7.44, 53.01], [1.03, 7.44, 51.17], [3.6, 7.44, 51.19], [1.52, 5.57, 51.12], [3.02, 5.58, 49.15], [1.43, 7.44, 49.16], [1.04, 7.46, 47.22], [3.62, 7.4, 47.22], [1.48, 5.57, 47.22], [3.04, 5.61, 45.26], [1.43, 7.43, 45.26], [1.04, 7.46, 43.3], [3.62, 7.4, 43.3], [1.48, 5.57, 43.3], [3.04, 5.61, 41.34], [1.43, 7.43, 41.34], [1.04, 7.45, 39.42], [3.62, 7.44, 39.39], [1.48, 5.57, 39.39], [3.11, 5.57, 37.33], [1.41, 7.44, 37.45], [1.04, 7.44, 35.63], [3.62, 7.44, 35.68], [1.43, 5.58, 35.35], [2.88, 1.82, 53.02], [1.46, 3.69, 53.01], [1.03, 3.69, 51.17], [3.6, 3.68, 51.19], [1.52, 1.81, 51.12], [3.02, 1.83, 49.15], [1.43, 3.69, 49.16], [1.04, 3.71, 47.22], [3.62, 3.65, 47.22], [1.48, 1.81, 47.22], [3.04, 1.86, 45.26], [1.43, 3.68, 45.26], [1.04, 3.71, 43.3], [3.62, 3.65, 43.3], [1.48, 1.81, 43.3], [3.04, 1.86, 41.34], [1.43, 3.68, 41.34], [1.04, 3.7, 39.42], [3.62, 3.69, 39.4], [1.48, 1.82, 39.39], [3.11, 1.82, 37.33], [1.39, 3.69, 37.42], [1.06, 3.69, 35.59], [3.65, 3.69, 35.57], [1.43, 1.8, 35.36]], "largest_force_eV_per_A": 0.078}, "notes_on_the_results": {"warnings": ["Spin–orbit coupling may close or invert Bi₂GeTe₄'s gap, so its edges may be out by a few tenths of an eV.", "In the slab of PbTiO₃, the elements' potentials have shifted from the bulk's by amounts that differ by 0.35 eV, and their mean places its edges.", "The comparison with measurements had no search of the whole zone, and took every spin–orbit shift from r²SCAN, so it doesn't test how the edges of Bi₂GeTe₄ and PbTiO₃ are found here."]}, "run_times": ["structure search with the learned potential PET-MAD and D3 (78 atoms): 155 s on 16 vCPUs (Intel Xeon).", "r²SCAN+rVV10 potentials and edges of a bulk crystal in our DFT code, 2 runs (5 to 7 atoms): 4 to 7 s each on 16 vCPUs (AMD EPYC).", "HSE06 band edges of a bulk crystal in our DFT code, 2 runs (5 to 7 atoms): 10 to 14 s each on 16 vCPUs (AMD EPYC).", "r²SCAN+rVV10 relaxation of a slab in our DFT code, 5 runs (28 to 78 atoms): 41 to 319 s each on 16 vCPUs (AMD EPYC, Intel Xeon).", "r²SCAN+rVV10 single point of a slab in our DFT code, 5 runs (28 to 78 atoms): 26 to 252 s each on 16 vCPUs (AMD EPYC, Intel Xeon).", "HSE06 band edges of Bi₂GeTe₄, at listed points and over the zone, in our DFT code (7 atoms): 21 s on 16 vCPUs (Intel Xeon).", "HSE06 band edges of Bi₂GeTe₄ over the zone, without and with spin–orbit coupling, each started from r²SCAN, in our DFT code (7 atoms): 93 s on 16 vCPUs (Intel Xeon).", "HSE06 band edges of PbTiO₃, at listed points and over the zone, in our DFT code (5 atoms): 12 s on 16 vCPUs (AMD EPYC).", "HSE06 band edges of PbTiO₃ over the zone, without and with spin–orbit coupling, each started from r²SCAN, in our DFT code (5 atoms): 39 s on 16 vCPUs (Intel Xeon)."]}